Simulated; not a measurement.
{"formula": "YAu2Si", "space_group": "Pnma", "property": "orbital make-up of the electronic states", "method": {"name": "r²SCAN, with Löwdin's projections of the states", "program": "our DFT code", "known_error": "In our tests on 61 crystals, our DFT code and VASP agreed within 0.05 eV on a centre and 1 point on a share nine times in ten, but another choice of orbitals often changes a share by 10 to 60% of itself, and typically moves a centre by 0.1 eV, or by 0.3 for an early metal's d and 0.7 for a metal's p."}, "notes": ["Our DFT code projects the states on free atoms' orbitals, made orthogonal by Löwdin's method, and our own script averages over energy, so counts and shares are approximate.", "A shell's centre is the mean energy of the middle 80% of its filled states, over all its element's atoms, and its marks are the means around their 10% and 90% points. Its count includes its share of the bonds, so a formally empty shell has one too.", "Energies are from the Fermi level, and states are counted down to −12 eV, or −17 for Y 4d and Si 3p. A shell may have gaps between its marks, so its centre is a mean and needn't be a level. Weight in a distant band can pull a mark far out, and the centre too.", "Densities of states are of both spins, and are converged to about 5%, except beside narrow peaks and in dips. Those at the Fermi level are averaged over about 0.1 eV, so beside a steep edge they take in its tail.", "The rest of the states lies in shells that aren't named, such as most elements' outer s, or in no orbital, as between the atoms. Most metals' empty p shells aren't projected on, so their neighbours' counts and shares take in part of that weight.", "The d shell of Y is wide enough to take in part of the neighbours' states, so its weight in the filled states and at the Fermi level can be too high.", "These states are calculated without spin–orbit coupling, which would split Au 5d."], "caution": "The crystal's structure or ground state is in some doubt; see the notes after the results.", "structure": {"cell": {"a": 6.782, "b": 4.393, "c": 10.214}, "sites": [["Y", "4c", 0.2352, 0.25, 0.1616], ["Au", "4c", 0.3041, 0.25, 0.4561], ["Au", "4c", 0.4585, 0.25, 0.877], ["Si", "4c", 0.0807, 0.25, 0.855]], "relaxed_in": "r²SCAN", "starting_structure": "a guess, made by putting other elements into another crystal's structure, and relaxing or resizing it with learned potentials"}, "values": {"filled_shells": {"Y 4d": {"electrons_per_atom": 2.2, "centre_eV": -3.05, "lower_mark_eV": -7.6, "upper_mark_eV": -0.5}, "Au 5d": {"electrons_per_atom": 9.6, "centre_eV": -5.29, "lower_mark_eV": -6.6, "upper_mark_eV": -3.6}, "Si 3p": {"electrons_per_atom": 3.2, "centre_eV": -3.66, "lower_mark_eV": -7.0, "upper_mark_eV": -0.7}}, "states_at_the_fermi_level_per_eV_per_atom": 0.3, "mean_states_per_eV_per_atom_in_ranges_from_the_fermi_level": {"−1.5 to 0 eV": 0.48, "−0.3 to 0 eV": 0.32, "0 to 0.3 eV": 0.31, "0 to 1.5 eV": 0.3}, "shares_at_the_fermi_level_percent": {"Y 4d": 39, "Si 3p": 28, "Au 5d": 14, "the rest": 20}, "states_at_the_fermi_level_per_eV_per_atom_of_its_element": {"Y 4d": 0.47, "Au 5d": 0.085, "Si 3p": 0.33}}, "ground_state": {"method": "r²SCAN", "program": "our DFT code", "energy_above_hull_meV_per_atom": 0, "magnetic_order": "none"}, "notes_on_the_results": {"notes": ["Within 1.5 eV of the Fermi level the density of states, per eV and atom and averaged over about 0.1 eV, is highest (0.69) at +1.35 eV. Within 1.5 eV of the Fermi level it is lowest (0.11) at +1.00 eV.", "The remaining notes are on the crystal's structure and ground state.", "Learned potentials relaxed some other structures of this formula and put them higher, and DFT didn't calculate them, so one may still be lower."]}, "run_times": {"this_property": ["Our DFT code, r²SCAN single point with density of states (16 atoms, 192 k-points, 1,050-point k-mesh for the density of states): 60 s on 16 vCPUs (Intel Xeon)."]}}